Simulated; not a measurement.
{"series": "The size of a vacancy of Te in crystals with a gap, at the charge +2", "what_changes": "the host", "about": "These values are gathered from the members' own records, and the series may have further members that aren't given here. A pair of members is compared in the methods that have both. The methods disagree on it if two put it in opposite orders, each by more than any stated margin, and it's otherwise too close to tell if one is within that margin. Signs are counted likewise. A percentage is null where the mean size is within the margin. Agreement between methods doesn't show that they're right.", "quantities": [{"quantity": "the relaxation volume with the Fermi level tied to the conduction band's edge, in Å³", "methods_and_checks": ["Plane-wave PAW DFT, from supercells' stresses, with each method on its own lattice. Against measurements, and as a share of their mean size, HSE06 missed the volumes of 12 dopants in Si, Ge, GaAs and diamond by 20% on average, the pressure shifts of 16 levels in Si, Ge, GaAs and InP by 19%, and the traceless dipoles of 6 defects in Si and diamond by 26%, with every clear sign right. Most of those levels' shifts are largely the band's own. No other host was checked, and so no oxide or nitride."], "members": [{"member": "zinc-blende CdTe", "HSE06": 65.6, "DD-r²SCAN": 63.6, "r²SCAN": 62.9}, {"member": "zinc-blende ZnTe", "HSE06": 66.6, "DD-r²SCAN": 64.1, "r²SCAN": 62.8}], "agreement": {"margin": 0.7, "all methods": {"on_each_member's_sign": {"agree": 2, "disagree": 0}, "on_each_pair's_order": {"agree": 0, "disagree": 0, "too_close_to_tell": 1}}, "DD-r²SCAN against HSE06": {"on_each_member's_sign": {"agree": 2, "disagree": 0}, "on_each_pair's_order": {"agree": 0, "disagree": 0, "too_close_to_tell": 1}, "mean_difference": -2.25, "mean_absolute_difference_as_percent_of_the_mean_size": 3.4, "mean_absolute_difference_in_changes_between_members_as_percent_of_their_mean_size": 50.0}, "r²SCAN against HSE06": {"on_each_member's_sign": {"agree": 2, "disagree": 0}, "on_each_pair's_order": {"agree": 0, "disagree": 0, "too_close_to_tell": 1}, "mean_difference": -3.25, "mean_absolute_difference_as_percent_of_the_mean_size": 4.9, "mean_absolute_difference_in_changes_between_members_as_percent_of_their_mean_size": 110.0}}}]}